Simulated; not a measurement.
{"material": "Pnma ZrGe(110) on C2/m Zn₂V₂O₇(021)", "family": "metals on semiconductors and insulators", "design": {"substrate": "Zn2V2O7", "film": "ZrGe", "fit": 1}, "method": "One abrupt interface between two stoichiometric slabs in vacuum, at 0 K, with the film strained to the substrate. Indices are on the axes of each space group's standard setting. Each crystal was relaxed beforehand in r²SCAN+rVV10 in VASP. The learned potential PET-MAD ranked its faces and endings, and with D3 chose the arrangement, and but for magnetic metals and some other magnets set the film's thinning and inner displacements and each slab's far face, which DFT holds as they are. r²SCAN+rVV10 in our DFT code (PAW, 480 eV, dipole correction) relaxed up to 6 Å on each side of the interface, and the same atoms of each slab alone, for up to three pairs of endings. The values are those of the pair with the highest work of separation less the cost of its two cuts, which is the potential's less what the bare slabs gain in DFT. Band edges are those of the unstrained bulk crystals in HSE06, plus any spin–orbit shift from r²SCAN in VASP, lined up by the atoms' potentials in each slab's middle, and followed to the interface along any field there.", "check_against_measurements": {"summary": "The barriers were compared with published measurements on 249 pairs, whatever face was measured and with a pair's two barriers related by its measured gap, and were 0.45 eV off for electrons and 0.53 for holes (root mean square), with the largest misses on wide gaps. Their differences between two substrates under one metal beat predicting none, though for electrons only narrowly without the gaps of over 5 eV, but those between two metals on one substrate didn't: they were 0.44 eV off against 0.38, though 70% of those measured at 0.2 eV or more had the right sign. The works were compared with those of 62 pairs, mostly from liquid drops on ceramics or glass and then raised by 28% (the median by which the solid metals' calculated surface energies exceed their liquids' measured surface tensions), and were 0.76 J/m² too high on average, most of all on nitrides, SiC and diamond, and their differences were worse than predicting none (1.04 against 0.54 J/m²). The dipole is unchecked. Where two metals' barriers were calculated to differ by 0.65 eV or more, the measured difference was typically a third of that, so a ranking of metals is the calculation's, and may not hold in real contacts. The 25 electron barriers that were calculated at 0.6 eV or less, with 1.5 eV or more for holes, were 0.5 eV too low on average. About a fifth of the library was added after this comparison: most of its magnets, ordered alloys and semimetals, every crystal of over 24 atoms, and those with Pr, Nd or a noble gas. Eleven electron barriers with those metals, seven of them Cr's, were then 0.77 eV off, or 0.43 without Cr on BN, which was 2.2 eV too low. Three more were stopped unfinished.", "properties": {"electron barrier": {"bar": "missed, with an error in a change of substrate of 0.63 eV, against a bar of 0.40 and 1.31 for predicting no change", "least_change_taken_as_resolved": "0.65 eV"}, "hole barrier": {"bar": "missed, with an error in a change of substrate of 0.80 eV, against a bar of 0.40 and 1.71 for predicting no change", "least_change_taken_as_resolved": "0.8 eV"}}, "failed": {"a barrier's change between two metals on one substrate": "an error of 0.44 eV, against a bar of 0.40 and 0.38 for predicting no change", "work of separation": "an error in a change of 1.04 J/m², against a bar of 0.45 and 0.54 for predicting no change"}}, "known_limit": "Against measurements of liquid metals on crystals with a gap, this method's works of separation did worse than predicting no change. They are those of ideal, clean faces, and can be many times the measured ones, above all on diamond, SiC and nitrides.", "warnings": ["Nothing tests how far the two crystals would react in time, or whether this interface could be grown. Other faces, endings or oxygen contents can give very different values."], "caution": "Some of these results are doubtful; see the notes after them.", "substrate": {"formula": "Zn2V2O7", "space_group": "C2/m", "lattice_lengths_A": [6.448, 8.465, 4.968], "face": "(021)", "cells_in_the_ending": 1, "outer_planes_before_relaxing": "O, O at 1.3 Å, ZnVO at 1.7 Å, O₂ at 2.1 Å", "on_the_relaxed_bare_face": "each element's outermost atom lies at a depth of 0.0 Å for O, 1.5 Å for V and 1.8 Å for Zn", "hse06_gap_eV": 3.45, "r2scan_rvv10_gap_without_spin_orbit_coupling_eV": 2.27, "spin_orbit_coupling_included": true, "bare_ionisation_energy_eV": 8.81, "bare_electron_affinity_eV": 5.35}, "film": {"formula": "ZrGe", "space_group": "Pnma", "lattice_lengths_A": [7.081, 3.903, 5.399], "face": "(110)", "cells_in_the_ending": 1, "outer_planes_before_relaxing": "Ge, Zr at 0.4 Å, Zr at 0.9 Å, Ge at 1.4 Å", "on_the_relaxed_bare_face": "each element's outermost atom lies at a depth of 0.0 Å for Ge and 0.7 Å for Zr", "note": "The lattice lengths are the unstrained crystal's, and the bare levels the strained film's.", "bare_work_function_eV": 3.97}, "fit": "2 cells of ZrGe(110) on 2 of Zn₂V₂O₇(021), with [1-10] along [11-2], in 82.7 Å² and 188 atoms; the film is strained by −0.3% and −5.0% in the plane and +1.8% along its normal", "values": {"electron_barrier_eV": 0.27, "hole_barrier_eV": 3.19, "work_of_separation_J_per_m2": 1.61, "shortest_distance_across_A": 2.02, "interface_dipole_eV": -1.65}, "standard_errors": {"electron_barrier_eV": 0.2, "hole_barrier_eV": 0.2, "interface_dipole_eV": 0.2}, "definitions": {"electron_barrier_eV": "The substrate's conduction edge less the Fermi level.", "hole_barrier_eV": "The Fermi level less the substrate's valence edge.", "work_of_separation_J_per_m2": "The energy to part the interface into two relaxed slabs, with the film still strained.", "shortest_distance_across_A": "The shortest distance between an atom of the substrate and one of the film.", "interface_dipole_eV": "How far joining raises the film's levels against the substrate's, from where a common vacuum level puts them.", "standard_errors": "Rough allowances for tied endings, a field in a slab, charge in r²SCAN's bands or a semimetal's gap on the k-mesh. They aren't statistical, and leave out the method's own error."}, "search": ["the learned potential PET-MAD, with D3's dispersion, relaxed 32 placings of 2 pairs of endings, and has a work of separation of 1.81 J/m² for this one", "Zn₂V₂O₇ ends, before relaxing and in one cell of its face, in O, O at 1.3 Å, ZnVO at 1.7 Å, O₂ at 2.1 Å", "ZrGe ends, before relaxing and in one cell of its face, in Ge, Zr at 0.4 Å, Zr at 0.9 Å, Ge at 1.4 Å"], "other_endings": ["in the same DFT with ZrGe ending in Zr, Ge at 0.4 Å, Ge at 0.8 Å, Zr at 1.2 Å, which ranks 0.09 J/m² behind: electron barrier 0.38 eV, hole barrier 3.07 eV, dipole −2.02 eV and work of separation 1.50 J/m², with a bare work function of 3.72 eV for ZrGe and Zr–O nearest across (its joined cell's furthest atom, of Ge, moved 1.75 Å; less sure, for charge in r²SCAN's own bands and a rearranged joined cell)"], "bonding": "shortest distance across 2.02 Å (Zr–O, the film's atom first); contacts within 1.17 times their covalent radii and 0.7 Å of both atoms' shortest: Zr–O 13.3 per nm² at 2.02–2.35 Å, Ge–Zn 2.4 per nm² at 2.52–2.58 Å, Ge–V 1.2 per nm² at 3.01 Å", "structure": {"cell_A": [[4.427, 6.414, 0.0], [-8.47, 6.414, 0.0], [0.0, 0.0, 44.8]], "symbols": "O O Zn V O O O V Zn O O O O Zn V O O O V Zn O O O O Zn V O O O V Zn O O O O Zn V O O O V Zn O O O O Zn V O O O V Zn O O O O Zn V O O O V Zn O O O O Zn V O O O V Zn O O O O Zn V O O O V Zn O O O O Zn V O O O V Zn O O O O Zn V O O O V Zn O O O O Zn V O O O V Zn O O O O Zn V O O O V Zn O O Ge Zr Zr Ge Ge Zr Zr Ge Ge Zr Zr Ge Ge Zr Zr Ge Ge Zr Zr Ge Ge Zr Zr Ge Ge Zr Zr Ge Ge Zr Zr Ge Ge Zr Zr Ge Ge Zr Zr Ge Ge Zr Zr Ge Ge Zr Zr Ge Ge Zr Zr Ge Ge Zr Zr Ge", "substrate_atoms": 132, "positions_from_the_learned_potential_A": [[3.03, 5.71, 6.73], [0.9, 4.73, 8.12], [1.15, 2.75, 8.54], [2.86, 5.23, 8.21], [-6.79, 7.35, 8.17], [-1.8, 5.16, 8.77], [-5.51, 9.8, 8.49], [-0.27, 5.83, 8.87], [-4.27, 8.54, 9.09], [-4.04, 6.63, 9.24], [-0.4, 2.64, 9.69], [0.05, 5.94, 10.57], [-4.5, 8.53, 11.15], [-4.51, 6.42, 11.25], [-0.27, 2.53, 11.44], [3.25, 4.93, 11.63], [1.44, 2.94, 11.61], [-2.33, 7.39, 12.01], [-5.39, 9.72, 12.08], [-1.15, 5.78, 12.15], [-0.96, 3.75, 12.48], [-5.63, 6.46, 12.94], [-5.25, 9.47, 13.75], [-1.35, 5.76, 14.22], [-3.22, 10.13, 14.53], [0.94, 6.2, 14.62], [-0.0, 2.15, 14.79], [-3.83, 6.57, 14.94], [0.82, 4.57, 15.08], [-0.13, 0.52, 15.26], [2.02, 3.01, 15.34], [-6.3, 7.38, 15.65], [-4.43, 10.08, 16.12], [-0.0, 0.26, 16.93], [1.87, 2.96, 17.4], [-6.45, 7.33, 17.71], [-4.3, 9.82, 17.8], [1.2, 5.77, 17.97], [-0.6, 3.77, 18.12], [-4.43, 8.19, 18.26], [1.08, 4.14, 18.44], [-3.22, 6.63, 18.52], [-5.09, 11.0, 18.83], [-7.65, 7.28, 19.3], [1.2, 3.89, 20.11], [-3.71, 6.6, 20.64], [-5.42, 10.82, 20.78], [-7.87, 7.07, 20.95], [-4.1, 9.48, 21.13], [-6.11, 7.67, 21.4], [-1.41, 5.22, 21.13], [-4.47, 7.82, 21.59], [-0.05, 3.98, 21.59], [-0.14, 2.06, 21.9], [1.18, 4.35, 23.08], [-4.29, 7.76, 23.35], [-0.53, 3.31, 25.07], [-0.64, 1.39, 24.51], [1.0, 4.35, 24.74], [-7.41, 7.0, 24.13], [-4.71, 11.01, 24.06], [2.1, 3.04, 25.66], [-1.47, 5.04, 24.93], [-5.69, 7.74, 24.66], [0.25, 6.06, 25.06], [-2.06, 6.2, 26.29], [-3.42, 5.71, 6.73], [-5.55, 4.73, 8.12], [-0.87, 9.17, 8.54], [-3.59, 5.23, 8.21], [-0.34, 7.35, 8.17], [-3.82, 11.57, 8.77], [-3.49, 3.38, 8.49], [-6.72, 5.83, 8.87], [-2.25, 2.13, 9.09], [2.41, 6.63, 9.24], [-2.42, 9.06, 9.69], [-6.4, 5.94, 10.57], [-2.48, 2.12, 11.15], [1.94, 6.42, 11.25], [-2.29, 8.94, 11.44], [-3.2, 4.93, 11.63], [-0.58, 9.36, 11.61], [-0.31, 0.97, 12.01], [-3.37, 3.3, 12.08], [-7.6, 5.78, 12.15], [-2.98, 10.16, 12.48], [0.82, 6.46, 12.94], [-3.22, 3.06, 13.75], [-3.38, 12.17, 14.22], [-1.2, 3.71, 14.53], [-5.5, 6.2, 14.62], [-2.02, 8.56, 14.79], [2.62, 6.57, 14.94], [-5.63, 4.57, 15.08], [-2.15, 6.93, 15.26], [-0.0, 9.42, 15.34], [0.15, 7.38, 15.65], [-2.4, 3.66, 16.12], [-2.02, 6.68, 16.93], [-0.15, 9.38, 17.4], [-0.0, 7.33, 17.71], [-2.28, 3.41, 17.8], [-5.25, 5.77, 17.97], [-2.62, 10.19, 18.12], [2.02, 8.19, 18.26], [-5.37, 4.14, 18.44], [3.22, 6.63, 18.52], [-3.07, 4.58, 18.83], [-1.2, 7.28, 19.3], [-0.82, 10.3, 20.11], [3.15, 6.35, 20.65], [-3.36, 4.55, 20.88], [-1.07, 6.91, 20.95], [-2.49, 2.73, 20.84], [0.54, 6.97, 21.53], [-3.1, 11.92, 21.89], [-1.86, 1.41, 21.57], [-2.2, 10.09, 21.45], [-1.87, 8.12, 21.95], [-3.94, 4.28, 22.8], [2.31, 7.62, 23.3], [-1.98, 10.28, 23.57], [-2.41, 8.18, 23.92], [-4.5, 4.04, 24.32], [-1.85, 5.91, 23.61], [-2.9, 3.81, 25.33], [-0.39, 8.59, 24.69], [-3.17, 11.63, 23.78], [0.42, 7.3, 23.47], [-4.97, 5.59, 25.17], [-2.94, 11.37, 25.69], [-1.09, 8.44, 38.07], [1.38, 7.32, 37.39], [-1.41, 5.78, 36.87], [1.01, 4.66, 36.98], [-2.92, 3.61, 36.47], [-0.3, 2.6, 35.76], [-0.77, 8.96, 35.29], [1.89, 7.92, 34.82], [-2.15, 6.8, 34.5], [0.37, 5.84, 34.08], [-2.47, 4.21, 33.62], [0.0, 3.3, 33.11], [0.44, 8.53, 32.81], [-1.33, 1.07, 32.36], [-1.78, 7.39, 31.83], [0.87, 6.34, 31.43], [-3.13, 5.19, 31.05], [-0.65, 4.28, 30.65], [0.95, 9.03, 30.17], [-0.99, 1.77, 29.62], [-0.58, 6.96, 29.35], [2.04, 5.97, 28.94], [-2.78, 5.86, 28.25], [-0.17, 4.74, 27.97], [-4.27, 3.59, 27.7], [-1.76, 2.8, 26.93], [-0.33, 7.44, 26.58], [2.36, 6.58, 26.27], [3.15, 5.23, 38.07], [-2.85, 10.52, 37.39], [-5.64, 8.98, 36.87], [-3.23, 7.86, 36.98], [-7.16, 6.82, 36.47], [-4.53, 5.81, 35.76], [3.46, 5.75, 35.29], [-2.35, 11.13, 34.82], [2.09, 3.59, 34.5], [-3.87, 9.04, 34.08], [-6.71, 7.41, 33.62], [-4.23, 6.5, 33.11], [-3.79, 11.74, 32.81], [-5.56, 4.27, 32.36], [2.46, 4.18, 31.83], [-3.4, 9.56, 31.43], [1.11, 1.98, 31.04], [-4.88, 7.49, 30.6], [-3.3, 12.25, 30.15], [-5.24, 4.93, 29.67], [-4.81, 10.22, 29.25], [-2.24, 9.13, 28.97], [1.44, 2.63, 28.3], [-4.63, 7.84, 27.81], [0.01, 0.49, 27.61], [-5.97, 5.61, 26.97], [-4.76, 10.63, 26.29], [-2.82, 8.68, 26.37]], "relaxed_positions_A": [[3.03, 5.71, 6.73], [0.9, 4.73, 8.12], [1.15, 2.75, 8.54], [2.86, 5.23, 8.21], [-6.79, 7.35, 8.17], [-1.8, 5.16, 8.77], [-5.51, 9.8, 8.49], [-0.27, 5.83, 8.87], [-4.27, 8.54, 9.09], [-4.04, 6.63, 9.24], [-0.4, 2.64, 9.69], [0.05, 5.94, 10.57], [-4.5, 8.53, 11.15], [-4.51, 6.42, 11.25], [-0.27, 2.53, 11.44], [3.25, 4.93, 11.63], [1.44, 2.94, 11.61], [-2.33, 7.39, 12.01], [-5.39, 9.72, 12.08], [-1.15, 5.78, 12.15], [-0.96, 3.75, 12.48], [-5.63, 6.46, 12.94], [-5.25, 9.47, 13.75], [-1.35, 5.76, 14.22], [-3.22, 10.13, 14.53], [0.94, 6.2, 14.62], [-0.0, 2.15, 14.79], [-3.83, 6.57, 14.94], [0.82, 4.57, 15.08], [-0.13, 0.52, 15.26], [2.02, 3.01, 15.34], [-6.3, 7.38, 15.65], [-4.43, 10.08, 16.12], [-0.0, 0.26, 16.93], [1.87, 2.96, 17.4], [-6.45, 7.33, 17.71], [-4.3, 9.82, 17.8], [1.2, 5.77, 17.97], [-0.6, 3.77, 18.12], [-4.43, 8.19, 18.26], [1.08, 4.14, 18.44], [-3.22, 6.63, 18.52], [-5.09, 11.0, 18.83], [-7.65, 7.28, 19.3], [1.2, 3.89, 20.11], [-3.73, 6.57, 20.61], [-5.42, 10.8, 20.81], [-7.91, 7.08, 20.96], [-4.09, 9.46, 21.1], [-6.11, 7.68, 21.39], [-1.35, 5.24, 21.1], [-4.47, 7.8, 21.58], [-0.06, 3.94, 21.61], [-0.1, 2.04, 22.0], [1.24, 4.36, 23.04], [-4.28, 7.72, 23.33], [-0.44, 3.33, 25.08], [-0.6, 1.42, 24.52], [1.1, 4.37, 24.69], [-7.36, 6.98, 24.19], [-4.7, 11.05, 24.08], [2.18, 3.08, 25.63], [-1.38, 5.05, 24.95], [-5.67, 7.83, 24.66], [0.31, 6.07, 25.06], [-2.08, 6.23, 26.26], [-3.42, 5.71, 6.73], [-5.55, 4.73, 8.12], [-0.87, 9.17, 8.54], [-3.59, 5.23, 8.21], [-0.34, 7.35, 8.17], [-3.82, 11.57, 8.77], [-3.49, 3.38, 8.49], [-6.72, 5.83, 8.87], [-2.25, 2.13, 9.09], [2.41, 6.63, 9.24], [-2.42, 9.06, 9.69], [-6.4, 5.94, 10.57], [-2.48, 2.12, 11.15], [1.94, 6.42, 11.25], [-2.29, 8.94, 11.44], [-3.2, 4.93, 11.63], [-0.58, 9.36, 11.61], [-0.31, 0.97, 12.01], [-3.37, 3.3, 12.08], [-7.6, 5.78, 12.15], [-2.98, 10.16, 12.48], [0.82, 6.46, 12.94], [-3.22, 3.06, 13.75], [-3.38, 12.17, 14.22], [-1.2, 3.71, 14.53], [-5.5, 6.2, 14.62], [-2.02, 8.56, 14.79], [2.62, 6.57, 14.94], [-5.63, 4.57, 15.08], [-2.15, 6.93, 15.26], [0.0, 9.42, 15.34], [0.15, 7.38, 15.65], [-2.4, 3.66, 16.12], [-2.02, 6.68, 16.93], [-0.15, 9.38, 17.4], [0.0, 7.33, 17.71], [-2.28, 3.41, 17.8], [-5.25, 5.77, 17.97], [-2.62, 10.19, 18.12], [2.02, 8.19, 18.26], [-5.37, 4.14, 18.44], [3.22, 6.63, 18.52], [-3.07, 4.58, 18.83], [-1.2, 7.28, 19.3], [-0.82, 10.3, 20.11], [3.15, 6.32, 20.68], [-3.32, 4.56, 20.89], [-1.02, 6.92, 20.95], [-2.38, 2.8, 20.79], [0.59, 7.06, 21.53], [-3.13, 11.94, 21.91], [-1.84, 1.44, 21.55], [-2.2, 10.09, 21.45], [-1.89, 8.06, 21.95], [-3.91, 4.24, 22.79], [2.36, 7.68, 23.31], [-1.96, 10.28, 23.49], [-2.44, 8.29, 23.92], [-4.42, 4.01, 24.33], [-1.81, 5.75, 23.56], [-2.83, 3.77, 25.29], [-0.39, 8.59, 24.7], [-3.15, 11.64, 23.78], [0.5, 7.35, 23.5], [-4.89, 5.5, 25.19], [-2.86, 11.26, 25.65], [-1.07, 8.44, 38.1], [1.4, 7.32, 37.42], [-1.39, 5.78, 36.89], [1.03, 4.66, 37.0], [-2.9, 3.62, 36.49], [-0.28, 2.61, 35.78], [-0.75, 8.96, 35.32], [1.91, 7.93, 34.84], [-2.13, 6.8, 34.52], [0.39, 5.84, 34.11], [-2.45, 4.21, 33.64], [0.02, 3.3, 33.13], [0.46, 8.54, 32.83], [-1.31, 1.07, 32.39], [-1.76, 7.39, 31.85], [0.88, 6.34, 31.45], [-3.11, 5.19, 31.07], [-0.63, 4.26, 30.65], [0.96, 9.03, 30.19], [-0.99, 1.74, 29.64], [-0.57, 6.95, 29.37], [2.05, 5.95, 28.96], [-2.76, 5.85, 28.26], [-0.14, 4.73, 27.95], [-4.25, 3.56, 27.69], [-1.74, 2.77, 26.96], [-0.32, 7.41, 26.62], [2.41, 6.57, 26.27], [3.17, 5.24, 38.1], [-2.83, 10.53, 37.42], [-5.62, 8.99, 36.89], [-3.21, 7.87, 37.0], [-7.14, 6.83, 36.49], [-4.51, 5.81, 35.78], [3.48, 5.76, 35.32], [-2.33, 11.14, 34.84], [2.11, 3.6, 34.52], [-3.85, 9.05, 34.11], [-6.69, 7.42, 33.64], [-4.21, 6.51, 33.13], [-3.77, 11.75, 32.83], [-5.54, 4.28, 32.39], [2.48, 4.18, 31.85], [-3.38, 9.55, 31.44], [1.12, 1.97, 31.08], [-4.86, 7.47, 30.59], [-3.3, 12.24, 30.16], [-5.23, 4.89, 29.67], [-4.8, 10.2, 29.27], [-2.24, 9.1, 28.95], [1.46, 2.62, 28.36], [-4.64, 7.81, 27.83], [0.06, 0.47, 27.6], [-5.95, 5.58, 26.99], [-4.67, 10.64, 26.32], [-2.83, 8.57, 26.39]], "largest_force_eV_per_A": 0.035}, "notes_on_the_results": {"warnings": ["The Fermi level has reached r²SCAN's own conduction band, whose carriers hold it back, so the barriers are less sure. The edges are read just behind the relaxed atoms.", "The joined cell has rearranged, moving an atom of O in Zn₂V₂O₇ by 2.0 Å and an atom of Ge in ZrGe by 1.7 Å, and another search could end elsewhere.", "The crystals have begun to react or mix, and the values include that. These atoms have lost at least half of their shortest bonds to their own crystal, and are bonded to the other: 1 O of Zn₂V₂O₇ (from V to Zr)."]}, "run_times": ["structure search with the learned potential PET-MAD and D3 (188 atoms): 872 s on 16 vCPUs (AMD EPYC).", "r²SCAN+rVV10 potentials and edges of a bulk crystal in our DFT code (11 atoms): 6 s on 16 vCPUs (AMD EPYC).", "HSE06 band edges of a bulk crystal in our DFT code (11 atoms): 8 s on 16 vCPUs (AMD EPYC).", "r²SCAN+rVV10 relaxation of a slab in our DFT code, 5 runs (56 to 188 atoms): 78 to 1,121 s each on 16 vCPUs (Intel Xeon).", "r²SCAN+rVV10 single point of a slab in our DFT code, 2 runs (188 atoms): 223 to 304 s each on 60 vCPUs (AMD EPYC, Intel Xeon).", "r²SCAN+rVV10 single point of a slab in our DFT code, 3 runs (56 to 132 atoms): 43 to 308 s each on 16 vCPUs (Intel Xeon)."]}